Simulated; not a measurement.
{"material": "P6₃mc GaN(11-20) on Pbca HfO₂(011)", "family": "junctions of semiconductors and insulators", "design": {"substrate": "HfO2 Pbca", "film": "GaN", "fit": 1}, "method": "One abrupt interface between two stoichiometric slabs in vacuum, at 0 K, with the film strained to the substrate. Indices are on the axes of each space group's standard setting. Each crystal was relaxed beforehand in r²SCAN+rVV10 in VASP. The learned potential PET-MAD ranked its faces and endings, and with D3 chose the arrangement, and but for magnetic metals and some other magnets set the film's thinning and inner displacements and each slab's far face, which DFT holds as they are. r²SCAN+rVV10 in our DFT code (PAW, 480 eV, dipole correction) relaxed up to 6 Å on each side of the interface, and the same atoms of each slab alone, for up to three pairs of endings. The values are those of the pair with the highest work of separation less the cost of its two cuts, which is the potential's less what the bare slabs gain in DFT. Band edges are those of the unstrained bulk crystals in HSE06, plus any spin–orbit shift from r²SCAN in VASP, lined up by the atoms' potentials in each slab's middle, and followed to the interface along any field there.", "check_against_measurements": {"summary": "The valence offsets were compared with published measurements on 103 pairs, whatever face was measured, and the conduction offsets on 40, many of them derived from measured gaps. They were 0.91 and 0.93 eV off (root mean square). Half of the valence offsets were within 0.38 eV, but 19 missed by over 1 eV, and the worst by 3.9 eV. Sorted afterwards, those with a face that is said to be made neutral by a partly filled plane, or with a warning of a field, did no better than predicting no change, and those with a gap of over 6 eV were about 1.2 eV off. The work and the dipole are unchecked. About a fifth of the library was added after this comparison: most of its magnets, ordered alloys and semimetals, every crystal of over 24 atoms, and those with Pr, Nd or a noble gas.", "properties": {"valence offset": {"bar": "missed, with a mean error in a change of 0.92 eV, against a bar of 0.35 and 1.76 for predicting no change", "least_change_taken_as_resolved": "0.95 eV"}, "conduction offset": {"bar": "missed, with a mean error in a change of 0.70 eV, against a bar of 0.35 and 1.42 for predicting no change", "least_change_taken_as_resolved": "0.95 eV"}}}, "warnings": ["Nothing tests how far the two crystals would react in time, or whether this interface could be grown. Other faces, endings or oxygen contents can give very different values."], "substrate": {"formula": "HfO2", "space_group": "Pbca", "lattice_lengths_A": [5.037, 9.968, 5.214], "face": "(011)", "cells_in_the_ending": 1, "outer_planes_before_relaxing": "HfO, HfO₂ at 0.4 Å, O₃ at 0.8 Å, HfO at 1.2 Å", "on_the_relaxed_bare_face": "each element's outermost atom lies at a depth of 0.0 Å for O and 0.7 Å for Hf", "hse06_gap_eV": 6.01, "r2scan_rvv10_gap_without_spin_orbit_coupling_eV": 4.88, "spin_orbit_coupling_included": true, "bare_ionisation_energy_eV": 7.66, "bare_electron_affinity_eV": 1.65}, "film": {"formula": "GaN", "space_group": "P6_3mc", "lattice_lengths_A": [3.182, 3.182, 5.183], "face": "(11-20)", "cells_in_the_ending": 1, "outer_planes_before_relaxing": "Ga₂N₂, Ga₂N₂ at 1.6 Å", "on_the_relaxed_bare_face": "each element's outermost atom lies at a depth of 0.0 Å for N and 0.2 Å for Ga", "note": "The lattice lengths are the unstrained crystal's, and the bare levels the strained film's.", "hse06_gap_eV": 3.2, "r2scan_rvv10_gap_without_spin_orbit_coupling_eV": 2.32, "spin_orbit_coupling_included": true, "bare_ionisation_energy_eV": 6.6, "bare_electron_affinity_eV": 3.41}, "fit": "2 cells of GaN(11-20) on 1 of HfO₂(011), with [0001] along [100], in 56.7 Å² and 192 atoms; the film is strained by +2.0% and −2.8% in the plane and +0.1% along its normal", "values": {"valence_offset_eV": 1.68, "conduction_offset_eV": -1.13, "work_of_separation_J_per_m2": 1.6, "shortest_distance_across_A": 1.88, "interface_dipole_eV": 0.62, "alignment": "straddling (type I), with the lower conduction edge in GaN and the higher valence edge in GaN"}, "standard_errors": {}, "definitions": {"valence_offset_eV": "The film's valence edge less the substrate's.", "conduction_offset_eV": "The film's conduction edge less the substrate's.", "work_of_separation_J_per_m2": "The energy to part the interface into two relaxed slabs, with the film still strained.", "shortest_distance_across_A": "The shortest distance between an atom of the substrate and one of the film.", "interface_dipole_eV": "How far joining raises the film's levels against the substrate's, from where a common vacuum level puts them."}, "search": ["the learned potential PET-MAD, with D3's dispersion, relaxed 32 placings, and has a work of separation of 1.57 J/m² for this one", "HfO₂ ends, before relaxing and in one cell of its face, in HfO, HfO₂ at 0.4 Å, O₃ at 0.8 Å, HfO at 1.2 Å", "GaN ends, before relaxing and in one cell of its face, in Ga₂N₂, Ga₂N₂ at 1.6 Å"], "other_endings": [], "bonding": "shortest distance across 1.88 Å (Ga–O, the film's atom first); contacts within 1.17 times their covalent radii and 0.7 Å of both atoms' shortest: Ga–O 5.3 per nm² at 1.88–2.08 Å, N–Hf 5.3 per nm² at 2.25–2.64 Å, Ga–Hf 1.8 per nm² at 3.15 Å", "structure": {"cell_A": [[5.037, 0.0, 0.0], [0.0, 11.249, 0.0], [0.0, 0.0, 50.4]], "symbols": "Hf O Hf O O O O O O Hf O Hf Hf O Hf O O O O O O Hf O Hf Hf O Hf O O O O O O Hf O Hf Hf O Hf O O O O O O Hf O Hf Hf O Hf O O O O O O Hf O Hf Hf O Hf O O O O O O Hf O Hf Hf O Hf O O O O O O Hf O Hf Hf O Hf O O O O O O Hf O Hf Ga Ga N N Ga Ga N N Ga Ga N N Ga Ga N N Ga Ga N N Ga Ga N N Ga Ga N N Ga Ga N N Ga Ga N N Ga Ga N N Ga Ga N N Ga Ga N N Ga Ga N N Ga Ga N N Ga Ga N N Ga Ga N N Ga Ga N N Ga Ga N N Ga Ga N N Ga Ga N N Ga Ga N N Ga Ga N N Ga Ga N N Ga Ga N N", "substrate_atoms": 96, "positions_from_the_learned_potential_A": [[4.28, 10.66, 7.57], [0.53, 0.67, 6.78], [1.38, 4.96, 7.48], [2.39, 6.56, 6.92], [2.56, 3.29, 7.56], [0.1, 3.3, 7.68], [2.68, 9.3, 7.86], [0.12, 8.84, 7.71], [4.64, 5.66, 8.12], [3.68, 7.47, 8.16], [3.07, 0.69, 8.49], [1.3, 1.78, 8.26], [3.85, 3.84, 9.16], [2.06, 5.07, 9.31], [1.35, 9.25, 9.46], [0.37, 11.08, 9.26], [0.03, 7.66, 9.92], [2.56, 7.58, 9.94], [0.06, 2.3, 10.02], [2.56, 2.43, 10.2], [3.1, 10.03, 10.45], [3.75, 0.72, 10.51], [4.47, 5.0, 10.79], [1.21, 6.14, 10.86], [3.83, 8.39, 11.54], [0.64, 9.46, 11.53], [1.23, 2.57, 11.86], [1.88, 4.49, 11.97], [2.51, 0.84, 12.17], [5.02, 0.79, 12.28], [2.51, 6.88, 12.39], [5.02, 6.82, 12.5], [4.37, 3.17, 12.72], [3.75, 5.11, 12.8], [3.18, 9.52, 13.1], [1.29, 10.56, 13.12], [3.75, 1.52, 13.86], [1.86, 2.56, 13.88], [1.29, 6.97, 14.18], [0.66, 8.91, 14.26], [0.01, 5.26, 14.48], [2.53, 5.2, 14.59], [0.01, 0.05, 14.7], [2.53, 11.24, 14.81], [3.18, 7.59, 15.03], [3.81, 9.52, 15.11], [4.37, 2.69, 15.41], [1.23, 3.73, 15.43], [3.81, 5.94, 16.17], [0.66, 6.98, 16.19], [1.23, 0.14, 16.49], [1.86, 2.08, 16.57], [2.51, 9.67, 16.79], [5.02, 9.62, 16.9], [2.51, 4.47, 17.01], [5.02, 4.41, 17.12], [4.37, 0.75, 17.34], [3.75, 2.69, 17.42], [3.18, 7.11, 17.72], [1.29, 8.15, 17.74], [3.75, 10.35, 18.48], [1.86, 0.14, 18.5], [1.29, 4.56, 18.8], [0.66, 6.49, 18.88], [0.01, 2.84, 19.1], [2.53, 2.78, 19.21], [0.01, 8.88, 19.32], [2.55, 8.82, 19.41], [3.17, 5.16, 19.65], [3.81, 7.07, 19.69], [4.42, 0.22, 20.11], [1.23, 1.29, 20.11], [3.82, 3.5, 20.8], [0.63, 4.58, 20.82], [1.25, 8.99, 21.03], [1.95, 10.89, 21.16], [2.5, 7.24, 21.36], [5.01, 7.31, 21.42], [2.5, 2.09, 21.75], [0.01, 2.03, 21.79], [4.62, 9.73, 22.34], [3.72, 0.4, 22.2], [3.19, 4.69, 22.34], [1.29, 5.75, 22.35], [3.7, 7.87, 23.02], [1.88, 8.91, 23.03], [1.37, 2.13, 23.66], [0.73, 4.12, 23.63], [4.98, 0.62, 23.85], [2.34, 0.26, 23.78], [5.02, 6.51, 23.72], [2.46, 6.39, 24.03], [3.33, 2.95, 24.6], [3.92, 4.86, 24.26], [4.11, 8.96, 24.7], [0.79, 10.04, 24.19], [1.95, 9.11, 43.39], [4.46, 4.96, 43.39], [3.75, 8.89, 43.62], [1.23, 5.18, 43.62], [1.83, 6.12, 42.07], [4.35, 7.95, 42.07], [3.76, 6.11, 42.03], [1.24, 7.96, 42.03], [1.84, 8.92, 40.41], [4.36, 5.15, 40.41], [3.77, 8.91, 40.44], [1.26, 5.16, 40.44], [1.83, 6.1, 38.84], [4.35, 7.97, 38.84], [3.77, 6.11, 38.84], [1.25, 7.96, 38.84], [1.83, 8.92, 37.25], [4.35, 5.16, 37.25], [3.77, 8.92, 37.25], [1.25, 5.15, 37.25], [1.83, 6.1, 35.66], [4.35, 7.97, 35.66], [3.77, 6.11, 35.66], [1.25, 7.96, 35.66], [1.83, 8.92, 34.06], [4.35, 5.16, 34.06], [3.77, 8.92, 34.06], [1.25, 5.15, 34.06], [1.83, 6.1, 32.47], [4.35, 7.97, 32.47], [3.77, 6.11, 32.47], [1.25, 7.96, 32.47], [1.84, 8.91, 30.88], [4.35, 5.14, 30.89], [3.77, 8.92, 30.9], [1.25, 5.16, 30.85], [1.85, 6.09, 29.24], [4.37, 7.93, 29.34], [3.78, 6.08, 29.3], [1.26, 7.95, 29.3], [1.86, 8.95, 27.74], [4.37, 5.14, 27.7], [3.78, 8.89, 27.78], [1.27, 5.25, 27.52], [1.95, 6.48, 26.03], [4.45, 7.93, 26.24], [3.82, 6.08, 26.15], [1.29, 8.25, 26.07], [1.95, 3.48, 43.39], [4.46, 10.59, 43.39], [3.75, 3.27, 43.62], [1.23, 10.8, 43.62], [1.83, 0.5, 42.07], [4.35, 2.33, 42.07], [3.76, 0.48, 42.03], [1.24, 2.34, 42.03], [1.84, 3.3, 40.41], [4.36, 10.78, 40.41], [3.77, 3.29, 40.44], [1.26, 10.78, 40.44], [1.83, 0.48, 38.84], [4.35, 2.35, 38.84], [3.77, 0.49, 38.84], [1.25, 2.34, 38.84], [1.83, 3.29, 37.25], [4.35, 10.78, 37.25], [3.77, 3.3, 37.25], [1.25, 10.78, 37.25], [1.83, 0.48, 35.66], [4.35, 2.35, 35.66], [3.77, 0.49, 35.66], [1.25, 2.34, 35.66], [1.83, 3.29, 34.06], [4.35, 10.78, 34.06], [3.77, 3.3, 34.06], [1.25, 10.78, 34.06], [1.83, 0.48, 32.47], [4.35, 2.35, 32.47], [3.77, 0.49, 32.47], [1.25, 2.34, 32.47], [1.83, 3.3, 30.85], [4.35, 10.78, 30.91], [3.77, 3.29, 30.87], [1.24, 10.77, 30.91], [1.83, 0.53, 29.37], [4.33, 2.36, 29.25], [3.75, 0.5, 29.38], [1.24, 2.4, 29.2], [1.8, 3.36, 27.51], [4.33, 10.74, 27.81], [3.74, 3.3, 27.64], [1.21, 10.77, 27.82], [1.92, 0.65, 26.49], [4.25, 2.17, 26.1], [3.7, 0.42, 26.34], [1.11, 2.27, 25.96]], "relaxed_positions_A": [[4.28, 10.66, 7.57], [0.53, 0.67, 6.78], [1.38, 4.96, 7.48], [2.39, 6.56, 6.92], [2.56, 3.29, 7.56], [0.1, 3.3, 7.68], [2.68, 9.3, 7.86], [0.12, 8.84, 7.71], [4.64, 5.66, 8.12], [3.68, 7.47, 8.16], [3.07, 0.69, 8.49], [1.3, 1.78, 8.26], [3.85, 3.84, 9.16], [2.06, 5.07, 9.31], [1.35, 9.25, 9.46], [0.37, 11.08, 9.26], [0.03, 7.66, 9.92], [2.56, 7.58, 9.94], [0.06, 2.3, 10.02], [2.56, 2.43, 10.2], [3.1, 10.03, 10.45], [3.75, 0.72, 10.51], [4.47, 5.0, 10.79], [1.21, 6.14, 10.86], [3.83, 8.39, 11.54], [0.64, 9.46, 11.53], [1.23, 2.57, 11.86], [1.88, 4.49, 11.97], [2.51, 0.84, 12.17], [5.02, 0.79, 12.28], [2.51, 6.88, 12.39], [5.02, 6.82, 12.5], [4.37, 3.17, 12.72], [3.75, 5.11, 12.8], [3.18, 9.52, 13.1], [1.29, 10.56, 13.12], [3.75, 1.52, 13.86], [1.86, 2.56, 13.88], [1.29, 6.97, 14.18], [0.66, 8.91, 14.26], [0.01, 5.26, 14.48], [2.53, 5.2, 14.59], [0.01, 0.05, 14.7], [2.53, 11.24, 14.81], [3.18, 7.59, 15.03], [3.81, 9.52, 15.11], [4.37, 2.69, 15.41], [1.23, 3.73, 15.43], [3.81, 5.94, 16.17], [0.66, 6.98, 16.19], [1.23, 0.14, 16.49], [1.86, 2.08, 16.57], [2.51, 9.67, 16.79], [5.02, 9.62, 16.9], [2.51, 4.47, 17.01], [5.02, 4.41, 17.12], [4.37, 0.75, 17.34], [3.75, 2.69, 17.42], [3.18, 7.11, 17.72], [1.29, 8.15, 17.74], [3.75, 10.35, 18.48], [1.86, 0.14, 18.5], [1.29, 4.56, 18.8], [0.66, 6.49, 18.88], [0.01, 2.84, 19.1], [2.53, 2.78, 19.21], [0.01, 8.88, 19.32], [2.55, 8.82, 19.41], [3.18, 5.16, 19.64], [3.81, 7.07, 19.69], [4.41, 0.22, 20.1], [1.23, 1.29, 20.11], [3.82, 3.5, 20.8], [0.64, 4.57, 20.82], [1.24, 8.99, 21.03], [1.95, 10.89, 21.16], [2.49, 7.24, 21.35], [5.01, 7.3, 21.42], [2.5, 2.1, 21.75], [0.01, 2.03, 21.79], [4.62, 9.73, 22.33], [3.72, 0.4, 22.2], [3.2, 4.7, 22.33], [1.29, 5.75, 22.33], [3.7, 7.86, 23.03], [1.87, 8.91, 23.03], [1.37, 2.14, 23.67], [0.73, 4.11, 23.62], [4.98, 0.62, 23.84], [2.34, 0.26, 23.78], [5.03, 6.5, 23.72], [2.47, 6.38, 24.01], [3.35, 2.95, 24.58], [3.93, 4.86, 24.26], [4.12, 8.95, 24.7], [0.79, 10.03, 24.19], [1.95, 9.1, 43.39], [4.47, 4.96, 43.39], [3.75, 8.89, 43.62], [1.23, 5.17, 43.62], [1.84, 6.12, 42.07], [4.35, 7.95, 42.07], [3.76, 6.1, 42.03], [1.24, 7.96, 42.03], [1.84, 8.92, 40.41], [4.36, 5.15, 40.41], [3.78, 8.91, 40.44], [1.26, 5.16, 40.44], [1.84, 6.1, 38.85], [4.35, 7.97, 38.84], [3.77, 6.1, 38.84], [1.25, 7.96, 38.85], [1.84, 8.91, 37.25], [4.35, 5.15, 37.25], [3.77, 8.92, 37.25], [1.25, 5.15, 37.25], [1.84, 6.1, 35.66], [4.35, 7.97, 35.66], [3.77, 6.1, 35.66], [1.25, 7.96, 35.66], [1.84, 8.91, 34.06], [4.35, 5.15, 34.06], [3.77, 8.92, 34.06], [1.25, 5.15, 34.06], [1.84, 6.1, 32.47], [4.35, 7.97, 32.47], [3.77, 6.1, 32.47], [1.25, 7.96, 32.47], [1.84, 8.9, 30.88], [4.35, 5.14, 30.89], [3.77, 8.91, 30.9], [1.25, 5.15, 30.85], [1.85, 6.09, 29.23], [4.37, 7.93, 29.34], [3.78, 6.08, 29.3], [1.26, 7.94, 29.3], [1.87, 8.95, 27.74], [4.37, 5.14, 27.69], [3.78, 8.88, 27.78], [1.27, 5.24, 27.51], [1.95, 6.47, 26.02], [4.45, 7.93, 26.24], [3.82, 6.08, 26.15], [1.29, 8.25, 26.06], [1.95, 3.48, 43.39], [4.47, 10.58, 43.39], [3.75, 3.27, 43.62], [1.23, 10.79, 43.62], [1.84, 0.49, 42.07], [4.35, 2.32, 42.07], [3.76, 0.48, 42.03], [1.24, 2.33, 42.03], [1.84, 3.29, 40.41], [4.36, 10.77, 40.41], [3.78, 3.28, 40.44], [1.26, 10.78, 40.44], [1.84, 0.47, 38.85], [4.35, 2.34, 38.84], [3.77, 0.48, 38.84], [1.25, 2.34, 38.85], [1.84, 3.29, 37.25], [4.35, 10.78, 37.25], [3.77, 3.29, 37.25], [1.25, 10.77, 37.25], [1.84, 0.47, 35.66], [4.35, 2.34, 35.66], [3.77, 0.48, 35.66], [1.25, 2.34, 35.66], [1.84, 3.29, 34.06], [4.35, 10.78, 34.06], [3.77, 3.29, 34.06], [1.25, 10.77, 34.06], [1.84, 0.47, 32.47], [4.35, 2.34, 32.47], [3.77, 0.48, 32.47], [1.25, 2.34, 32.47], [1.83, 3.29, 30.85], [4.36, 10.77, 30.91], [3.77, 3.29, 30.87], [1.25, 10.77, 30.9], [1.83, 0.53, 29.36], [4.33, 2.36, 29.25], [3.75, 0.5, 29.38], [1.24, 2.39, 29.2], [1.8, 3.35, 27.52], [4.33, 10.74, 27.82], [3.74, 3.3, 27.64], [1.21, 10.77, 27.81], [1.92, 0.64, 26.46], [4.26, 2.17, 26.1], [3.71, 0.42, 26.34], [1.12, 2.27, 25.95]], "largest_force_eV_per_A": 0.012}, "run_times": ["structure search with the learned potential PET-MAD and D3 (192 atoms): 616 s on 16 vCPUs (AMD EPYC).", "r²SCAN+rVV10 potentials and edges of a bulk crystal in our DFT code, 2 runs (4 to 24 atoms): 6 to 12 s each on 16 vCPUs (Intel Xeon).", "HSE06 band edges of a bulk crystal in our DFT code (24 atoms): 25 s on 60 vCPUs (AMD EPYC).", "HSE06 band edges of a bulk crystal in our DFT code (4 atoms): 9 s on 16 vCPUs (Intel Xeon).", "r²SCAN+rVV10 relaxation of a slab in our DFT code, 3 runs (96 to 192 atoms): 92 to 975 s each on 16 vCPUs (AMD EPYC).", "r²SCAN+rVV10 single point of a slab in our DFT code, 3 runs (96 to 192 atoms): 38 to 241 s each on 16 vCPUs (AMD EPYC)."]}